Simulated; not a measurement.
{"reaction": "CuI + SiCl4 → CuCl + SiCl3I", "what": "Exchange of ligands in the gas: I on Cu changes places with Cl on the Si of SiCl4.", "about": "One reaction of two uncharged molecules in the gas. The first is a precursor for atomic layer or chemical vapour deposition, a fragment of one or the product of its earlier exchanges, and the other a co-reactant, etchant, by-product or radical that it may meet. Such reactions run where doses overlap, and are only analogues of those on a surface. The reaction was listed by rule, so the same pair may react faster in another way, and its molecules may never have been made. Each is taken as a monomer, though some, such as BH3 and many of Al's, dimerise. Formulas show which atoms are joined, and no multiple bonds.", "method": {"program": "PySCF 2.15.1, in Gaussian basis sets with density fitting. Elements beyond Kr have scalar-relativistic core potentials, and lighter ones no relativity.", "search": "The learned potential OrbMol-v2 searched each molecule's shapes, conformers and spins. It sought the path from random guesses with the bonds half made, and by drawing the free molecules together, and followed each saddle down on both sides. Isomers of one complex are taken to interconvert freely.", "structures": "The lowest few forms of each molecule and the lowest path's saddles were relaxed in ωB97X-D3(BJ), in def2-TZVP with def2-SVP on C and H. So were that path's intermediates, and the reactants' complex and the deepest one where the potential binds them by over 34 kJ/mol, in one whole spin. That functional also gave the harmonic vibrations (by finite differences), the dipoles, the Mayer bond orders and the Hirshfeld charges, whose free atoms are spherical, spin-restricted Hartree–Fock ones.", "energies": "Single points on those structures in def2-TZVPD, with no counterpoise correction. ωB97M-V is the main method, and each molecule has the spin that is lowest in it. Open shells are unrestricted, and so is a singlet saddle, pair's complex or molecule with a partly filled d shell, where ωB97X-D3(BJ) finds that lower. Those states were tested for stability only in that functional, from which the others start. The d⁰ molecules of Cr, Ru and Os were tested too, unless a doubt says otherwise, but are taken as open shells only where all four functionals prefer that by 8 kJ/mol or more, since exact exchange favours it. Other singlet molecules are restricted and untested. r²SCAN has no exact exchange, and usually puts barriers too low. Spin–orbit coupling is left out, but for the levels of free O, OH and halogen atoms, which are from separate first-order PBE0 runs in our DFT code.", "CCSD(T)": "On restricted Hartree–Fock orbitals with a frozen core, in def2-TZVPP, plus MP2's change on going to def2-QZVPP. It isn't extrapolated to a complete basis. Transition metals' outer s and p shells, and the d shells of Ga to Br and In to I, are correlated in these valence bases with no counterpoise correction, which overbinds their saddles and complexes (by up to 26 kJ/mol, or 39%, in a few tests in MP2).", "thermal_terms": "Ideal gases at 1 bar, of rigid rotors with unscaled harmonic vibrations, each in one conformer. The entropy of modes under about 100 cm⁻¹ is damped by Grimme's formula. All the methods share these terms.", "rates": "Transition-state theory from the free reactants over each saddle, with Eckart's tunnelling. That is in series with their meeting, as hard spheres 5 Å across, and with the products' parting, by detailed balance with such a meeting (or for a single product, with its falling apart at kT/h). They're forward rates, in the limit of high pressure, with any complex in a steady state. An error of 10 kJ/mol changes one eightfold at 300 °C. The shared entropies' error can be tenfold too, and isn't in the spread."}, "known_errors": ["Against measurements on small molecules, ωB97M-V missed three of our five marks. Its reaction enthalpies are off by 7 kJ/mol on average (8%) in 27 cases with no transition metal, which passed, and by 20 (24%) in 14 with one, which missed. Its 16 rates of abstraction are off threefold on average, which passed. Its 12 other rates are off twentyfold, and their changes between like cases by 106%, which missed. The worst are its only two of transition metals: Ti(NMe2)4 with NH3 is ten million times too slow, for no known reason, and Fe(CO)4 with H2, which changes spin, 20,000 times too fast. Its 20 activation energies are off by 7 kJ/mol (42%), which missed. In that order CCSD(T), which lacks that Ti case, is off by 6%, 16%, elevenfold, eightfold and 21%. Four more cases have no calculated rate. Nearly all the rates are of silanes and germanes, and none is of Mo, W, Ru, Rh or Ir, nor of an exchange between centres, a silylation, an addition to an oxo or a transfer of O.", "In 47 random cases with a rate, most of them small, a separate search from other random starts gave one over ten times higher in 1 (2%), by 300,000 times, and over ten times lower in 2.", "DFT refines only the potential's lowest saddle for a stage, unless that fails. "], "molecules": {"CuI": {"spin": "singlet", "reacting_bonds": ["Cu–I 2.37 Å, order 1.04"], "charges_e": ["Cu +0.36"], "dipole_D": 5.15, "symmetry_number": 1}, "SiCl4": {"spin": "singlet", "reacting_bonds": ["Si–Cl 2.02 Å, order 1.25"], "charges_e": ["Si +0.34"], "dipole_D": 0.01, "symmetry_number": 12}, "CuCl": {"spin": "singlet", "reacting_bonds": ["Cu–Cl 2.08 Å, order 0.94"], "charges_e": ["Cu +0.42"], "dipole_D": 5.57, "symmetry_number": 1}, "SiCl3I": {"spin": "singlet", "reacting_bonds": ["Si–I 2.39 Å, order 1.24"], "charges_e": ["Si +0.29"], "dipole_D": 0.48, "symmetry_number": 3}}, "reaction_enthalpy_at_298_K_kJ_mol": {"ωB97M-V": 63.0, "PW6B95-D3(BJ)": 63.2, "PBE0-D3(BJ)": 61.4, "r²SCAN-D4": 62.9, "CCSD(T)": 60.7, "range": "2.5 kJ/mol, 4% of their mean size", "signs": "agree"}, "of_which_zero_point_kJ_mol": -1.3, "reaction_entropy_at_298_K_J_mol_K": 12.9, "ωB97M-V_reaction_free_energy_at_1_bar_kJ_mol": {"100 °C": 58.3, "200 °C": 57.2, "300 °C": 56.1, "400 °C": 55.1}, "paths": [{"whole_spin": "singlet", "tries": 192, "path": "The lowest found. A lower one may exist.", "stages": [{"saddle_between": "the reactants' complex and the products' complex, by descents in DFT", "imaginary_mode_cm-1": "75i", "enthalpy_over_the_free_reactants_at_298_K_kJ_mol": {"ωB97M-V": 58.5, "PW6B95-D3(BJ)": 43.8, "PBE0-D3(BJ)": 37.4, "r²SCAN-D4": -9.2, "CCSD(T)": 29.6, "range": "67.7 kJ/mol, 190% of their mean size", "signs": "differ"}, "of_which_zero_point_kJ_mol": 1.2, "entropy_at_298_K_J_mol_K": -143.5, "parting": ["Cu–I 2.36 Å, order 1.01", "Si–Cl 3.04 Å, order 0.15"], "forming": ["Cu–Cl 2.07 Å, order 0.94", "Si–I 3.30 Å, order 0.20"], "other_bonds_between_the_two": ["Cu–Si 2.31 Å, order 0.58"], "charge_on_the_first_reactants_atoms_e": 0.17, "structure_Å": "Cu 0.00 0.00 0.00; I 1.41 0.32 1.87; Cl -2.01 2.89 -1.16; Si -0.86 2.12 0.31; Cl -1.38 -0.25 -1.52; Cl 0.62 3.48 0.51; Cl -2.02 1.85 1.93"}], "lowest_complexes_found": [{"what": "the reactants' complex", "enthalpy_over_the_free_reactants_at_298_K_kJ_mol": {"ωB97M-V": -62.0, "PW6B95-D3(BJ)": -64.3, "PBE0-D3(BJ)": -67.3, "r²SCAN-D4": -83.9, "range": "21.9 kJ/mol, 32% of their mean size", "signs": "agree"}, "entropy_at_298_K_J_mol_K": -129.0, "parting": ["Cu–I 2.37 Å, order 1.06", "Si–Cl 2.08 Å, order 1.00"], "forming": ["Cu–Cl 2.26 Å, order 0.44", "Si–I 4.93 Å, order 0.00"], "charge_on_the_first_reactants_atoms_e": -0.21}]}], "rates": {"°C": [100, 200, 300, 400], "log10_rate_constant_cm3_per_molecule_and_s": {"ωB97M-V": [-22.2, -20.4, -19.2, -18.3], "PW6B95-D3(BJ)": [-20.1, -18.8, -17.8, -17.2], "PBE0-D3(BJ)": [-19.3, -18.1, -17.3, -16.7], "r²SCAN-D4": [-17.7, -15.8, -14.6, -13.8], "CCSD(T)": [-18.2, -17.2, -16.5, -16.1], "range": [4.5, 4.6, 4.6, 4.5]}, "ωB97M-V_log10_chance_per_collision": [-12.6, -10.8, -9.6, -8.8], "ωB97M-V_limited_at_300_°C_by": "a saddle", "ωB97M-V_tunnelling_factor_at_the_highest_saddle": [1.0, 1.0, 1.0, 1.0]}, "run_times": ["search over shapes, conformers and spins, with the learned potential OrbMol-v2, 4 runs (2 to 5 atoms): 8 to 12 s each on 4 vCPUs (AMD EPYC, Intel Xeon).", "ωB97X-D3(BJ) relaxations and vibrations, and single points in four functionals, in PySCF, 2 runs (2 atoms): 22 to 67 s each on 16 vCPUs (AMD EPYC).", "ωB97X-D3(BJ) relaxations and vibrations, and single points in four functionals, in PySCF, 2 runs (5 atoms): 105 to 157 s each on 8 vCPUs (AMD EPYC).", "search for a reaction's path, with the learned potential OrbMol-v2, 2 runs (7 atoms): 111 to 180 s each on 16 vCPUs (Intel Xeon).", "ωB97X-D3(BJ) saddle search and vibrations, and single points in four functionals, in PySCF (7 atoms): 2,175 s on 8 vCPUs (AMD EPYC).", "ωB97X-D3(BJ) relaxation of a complex, its vibrations, and single points in four functionals, in PySCF (7 atoms): 874 s on 8 vCPUs (AMD EPYC).", "CCSD(T) in a triple-zeta basis, and MP2 in that and a quadruple-zeta one, in PySCF (7 atoms): 2,189 s on 16 vCPUs (AMD EPYC).", "CCSD(T) in a triple-zeta basis, and MP2 in that and a quadruple-zeta one, in PySCF, 2 runs (2 atoms): 59 to 81 s each on 4 vCPUs (AMD EPYC).", "CCSD(T) in a triple-zeta basis, and MP2 in that and a quadruple-zeta one, in PySCF, 2 runs (5 atoms): 164 to 537 s each on 8 vCPUs (AMD EPYC)."]}